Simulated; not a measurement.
{"film": "amorphous Ga–Zn oxide (Ga:Zn = 1:1)", "defect": "an added H₂ molecule", "series": "H₂ molecules in amorphous Ga–Zn oxide (Ga:Zn = 1:1), from site to site", "method": "Plane-wave PAW DFT in our DFT code, at the one k-point (¼, ¼, ¼) and at the film's own fixed lattice. r²SCAN found the structures, with the middle of a smooth cutoff at 330 eV in the searches and then at 540 eV. HSE06, DD-PBE0 and HISS are single points at those structures, at 510 eV. DD-PBE0 has 1/ε∞ = 0.306 of exact exchange, by the film's calculated ε∞, and HISS is a double range-separated hybrid. An even number of electrons was relaxed without spin, and then tested for a lower magnetic state in r²SCAN, but in the hybrids only at saddles with a narrow gap. \"HSE06, relaxed\" is no single point, but has each structure converged again in HSE06. At each charge DFT relaxed starting structures about the site, and for a full shell that stayed there a learned potential proposed more. The lowest form at the site was taken, which needn't be the lowest in the cell. Where hops were searched, it then settled, step by step, into any lower minimum that it reaches with its electrons kept, either over less than 0.2 eV or, if that minimum is no hop away, by a way no higher than its lowest hop. Values are for the settled form unless they say otherwise. Only intact H₂ was searched, and a split pair may lie lower. Its turning is treated as a harmonic vibration, which is crude in a wide void. A hop moves an O or H by over 1.5 Å to another site, or changes what an H is bonded to. It keeps any trapped electrons at every minimum and saddle on its way, and in r²SCAN has a barrier back of at least 0.15 eV. Its barrier is r²SCAN's highest saddle over the start, with no zero-point energy or correction for images. Where it has several, those within 0.1 eV of that one were tested too, and some lower ones, as where its prefactor is large. Its rate adds the waiting time over any of them that lengthens the wait by a quarter or more in some method. An untested one may still be the slowest. A rate is along that one way, and counts no time in any minimum but the start. A hop's end may fall further. A single hop may be undone, so these aren't the activation energies of diffusion. Climbing-image nudged elastic bands (NEBs) ran towards the likeliest neighbouring minima. A saddle was sought at each hump, and any that converged was relaxed down both sides, until saddles, or NEBs with no hump, joined the two ends, or a few rounds had run. The lowest hops found are given, with each sort of end in turn. Rates are from harmonic transition-state theory with quantum modes and no thermal expansion, times Skodje and Truhlar's tunnelling factor for a parabolic barrier. A prefactor is one saddle's rate divided by exp(−barrier/kT), so it includes the zero-point energy, which the barrier leaves out. Every method's rate has r²SCAN's prefactor, in which any other mode within 15 cm⁻¹ of zero counts as 15. The modes are the whole cell's, at the lower cutoff. Structures and charges are r²SCAN's. In, Ga and Zn count as bonded to O within 2.65, 2.35 and 2.5 Å, and to H within 2.45, 2.2 and 2.25. A bond to O is broken or made if it passes that by 0.15 Å on both sides. Coordinates are in Å from the O, the vacant site, the H or the middle of two H.", "film's_making": "The film is modelled by 8 cubic, periodic and stoichiometric cells of 162 atoms, with no surface and no hydrogen of their own. A learned potential cooled each from a melt, at 10 K/ps from 1,900 to 700 K, at no pressure. r²SCAN relaxed the cells to zero pressure, though a cube keeps a shear stress of about 1 GPa, and aged them: it put a vacancy (neutral, and +2) or a proton at each O, or a hydride beside each metal atom, relaxed, undid that and relaxed again, and kept any form that was over 0.04 eV lower with no O–O or metal–metal bond. A wider search can still find lower ones. A sputtered or ALD film isn't made so, and its structure may differ.", "known_errors": "At 34 sites r²SCAN's search was repeated with twice the effort and another seed. Of their 50 lowest barriers, 37 stayed within 0.05 eV. The rest moved by a median of 24%, and three several-fold, mostly as the defect began in another form. At the full cutoff and with opposite finite differences, 12 hops' r²SCAN prefactors moved by 0.08 of a decade (root mean square; 20%), but the harmonic approximation itself wasn't tested. Converged again in cells eight times as large, in r²SCAN at the lower cutoff, 61 barriers moved by 0.10 eV (root mean square; 12% of their mean), and most where the defect rearranges the film widely. Nine more had saddles whose filled level lay over r²SCAN's conduction edge or within 0.3 eV of it, and at least four of those ionised. Even with their electrons kept at the defect, the nine fell by 25% on average (17% in HSE06 at those structures), and two by over 75%. At the same structures, 31 r²SCAN barriers differed in VASP by 0.05 eV (root mean square; 6%). Against the RPA at the same structures, 36 barriers of defects with H were on average 12% lower in r²SCAN, and 7 to 8% in HSE06 and DD-PBE0, while HISS's scattered by 12%. For 24 of bare vacancies, the root mean square difference was 5% in HSE06 and DD-PBE0, 10% in r²SCAN and 14% in HISS.", "lab_check": "We found no measured barrier or rate that is known to be this defect's, so these values are unchecked. Models of films' anneals and transistors' drift that were built on like calculations have missed their tests against measurements.", "cell": {"atoms": "Ga36 Zn36 O90", "side_Å": 12.65, "film's_density_g/cm³": 5.17}, "site": "cell 8, site 145, an O that was chosen beside its cell's widest void", "charges": [{"charge": "0", "start": {"hydrogen_is": "H₂", "hydrogen": [{"nearest_O_Å": 2.125, "other_H_Å": 0.744, "Bader_charge_e": -0.01}, {"nearest_O_Å": 2.158, "other_H_Å": 0.744, "Bader_charge_e": -0.01}]}, "search": "33 relaxations at neighbouring places, 27 NEBs and 27 saddles", "hops": [{"hop": "H₂ moves to another place", "saddles_on_the_way": 2, "H_moves_Å": [4.0, 4.17], "film's_change": {"furthest_move": "O by 1.33 Å", "move_over_0.5_Å": "2 O and 1 Zn", "bonds_broken": "1 Zn–O", "bonds_made": "1 Ga–O and 1 Zn–O"}, "saddle": {"its_unstable_mode_moves_most": "H", "hydrogen": [{"nearest_O_Å": 2.338, "other_H_Å": 0.742, "Bader_charge_e": -0.02}, {"nearest_O_Å": 2.299, "other_H_Å": 0.742, "Bader_charge_e": 0.01}], "atoms_within_3.5_Å_of_the_moving_H_xyz": "H 0.00 0.00 0.00; H -0.74 -0.07 0.04; O 0.68 -0.71 2.08; O 0.86 1.06 -1.97; Ga 0.12 -2.19 1.15; Ga -0.90 1.59 -1.70; O -1.13 2.23 0.03; O 2.05 1.34 0.72; O -0.99 -2.43 -0.31; Zn 0.49 2.42 1.10; O -1.95 0.11 -2.07; Ga -1.35 -1.66 -1.93; Ga 2.46 1.38 -1.09; Ga -0.39 0.24 3.22", "imaginary_wavenumber_cm⁻¹": 106}, "end": {"hydrogen_is": "H₂", "hydrogen": [{"nearest_O_Å": 2.458, "other_H_Å": 0.746, "Bader_charge_e": -0.03}, {"nearest_O_Å": 2.5, "other_H_Å": 0.746, "Bader_charge_e": 0.02}]}, "end_over_the_start_eV": {"r²SCAN": -0.1, "HSE06": -0.12, "DD-PBE0": -0.15, "HISS": -0.15, "HSE06, relaxed": -0.12}, "barrier_eV": {"r²SCAN": 0.45, "HSE06": 0.42, "DD-PBE0": 0.39, "HISS": 0.4, "HSE06, relaxed": 0.42}, "barrier's_range_across_methods": {"eV": 0.05, "percent_of_their_mean": 13}, "zero-point_change_eV": 0.05, "rates": {"100 °C": {"prefactor_THz": 0.49, "log10_of_the_rate_per_second": {"r²SCAN": 5.7, "HSE06": 6.0, "DD-PBE0": 6.4, "HISS": 6.2, "HSE06, relaxed": 6.0}, "range_in_decades": 0.7, "H's_rate_over_D's": 1.0}, "250 °C": {"prefactor_THz": 0.64, "log10_of_the_rate_per_second": {"r²SCAN": 7.5, "HSE06": 7.7, "DD-PBE0": 8.0, "HISS": 7.9, "HSE06, relaxed": 7.7}, "range_in_decades": 0.5, "H's_rate_over_D's": 1.1}, "400 °C": {"prefactor_THz": 0.71, "log10_of_the_rate_per_second": {"r²SCAN": 8.5, "HSE06": 8.7, "DD-PBE0": 8.9, "HISS": 8.8, "HSE06, relaxed": 8.7}, "range_in_decades": 0.4, "H's_rate_over_D's": 1.2}}}, {"hop": "from H₂ to one H on metal and a hydroxyl", "saddles_on_the_way": 1, "H_moves_Å": [1.53, 1.32], "film's_change": {"furthest_move": "O by 0.87 Å", "move_over_0.5_Å": "2 O and 1 Zn", "bonds_broken": "1 Zn–O", "bonds_made": "1 Ga–O and 1 Zn–O"}, "saddle": {"its_unstable_mode_moves_most": "H", "hydrogen": [{"nearest_O_Å": 2.23, "its_metals": "Ga at 1.86 Å (4 O)", "other_H_Å": 1.012, "Bader_charge_e": -0.41}, {"nearest_O_Å": 1.238, "next_O_Å": 2.62, "between_those_O_Å": 2.95, "nearest_O's_metals": "Ga at 1.83 Å (4 O), Ga at 1.84 Å (4 O)", "other_H_Å": 1.012, "Bader_charge_e": 0.42}], "atoms_within_3.5_Å_of_the_moving_H_xyz": "H 0.00 0.00 0.00; H -0.21 0.58 0.80; O 0.47 -0.85 -0.77; Ga 1.24 -1.69 0.66; O 1.91 -0.35 1.75; Ga 0.45 0.61 2.54; Ga -0.34 -1.09 -2.40; O -0.17 2.71 -0.50; O -1.10 0.59 -2.57; O -0.22 -2.51 1.48; Ga 0.02 2.01 -2.19; O -2.69 -1.27 -0.27; Zn 1.41 2.81 0.64; O -1.45 0.42 2.90; Ga -1.93 -2.60 0.74; O 1.76 1.45 -2.47; O 2.96 1.74 0.27", "imaginary_wavenumber_cm⁻¹": 951}, "end": {"hydrogen_is": "one H on metal and a hydroxyl", "hydrogen": [{"nearest_O_Å": 2.457, "its_metals": "Ga at 1.61 Å (4 O)", "other_H_Å": 1.713, "Bader_charge_e": -0.44}, {"nearest_O_Å": 0.984, "next_O_Å": 2.53, "between_those_O_Å": 2.78, "nearest_O's_metals": "Ga at 1.88 Å (4 O), Ga at 1.90 Å (4 O)", "other_H_Å": 1.713, "Bader_charge_e": 0.59}]}, "end_over_the_start_eV": {"r²SCAN": 0.78, "HSE06": 0.76, "DD-PBE0": 0.77, "HISS": 0.87, "HSE06, relaxed": 0.76}, "barrier_eV": {"r²SCAN": 1.05, "HSE06": 1.09, "DD-PBE0": 1.13, "HISS": 1.26, "HSE06, relaxed": 1.09}, "barrier's_range_across_methods": {"eV": 0.21, "percent_of_their_mean": 18}, "zero-point_change_eV": -0.02, "rates": {"100 °C": {"prefactor_THz": 1.6, "log10_of_the_rate_per_second": {"r²SCAN": -2.0, "HSE06": -2.6, "DD-PBE0": -3.0, "HISS": -4.8, "HSE06, relaxed": -2.6}, "range_in_decades": 2.8, "H's_rate_over_D's": 3.2}, "250 °C": {"prefactor_THz": 0.64, "log10_of_the_rate_per_second": {"r²SCAN": 1.7, "HSE06": 1.3, "DD-PBE0": 1.0, "HISS": -0.3, "HSE06, relaxed": 1.3}, "range_in_decades": 2.0, "H's_rate_over_D's": 2.5}, "400 °C": {"prefactor_THz": 0.38, "log10_of_the_rate_per_second": {"r²SCAN": 3.7, "HSE06": 3.4, "DD-PBE0": 3.2, "HISS": 2.2, "HSE06, relaxed": 3.4}, "range_in_decades": 1.5, "H's_rate_over_D's": 2.2}}}, {"hop": "from H₂ to one H on metal and a hydroxyl", "saddles_on_the_way": 1, "H_moves_Å": [1.82, 2.59], "film's_change": {"furthest_move": "O by 0.48 Å"}, "saddle": {"its_unstable_mode_moves_most": "H", "hydrogen": [{"nearest_O_Å": 2.259, "its_metals": "Zn at 1.90 Å (4 O)", "other_H_Å": 1.096, "Bader_charge_e": -0.45}, {"nearest_O_Å": 1.186, "next_O_Å": 2.63, "between_those_O_Å": 2.93, "nearest_O's_metals": "Ga at 1.87 Å (4 O), Ga at 1.91 Å (4 O)", "other_H_Å": 1.096, "Bader_charge_e": 0.45}], "atoms_within_3.5_Å_of_the_moving_H_xyz": "H 0.00 0.00 0.00; H -0.93 0.57 -0.01; O 1.04 -0.47 0.31; Ga 0.90 0.23 2.04; O -0.89 -0.05 2.47; O 0.46 2.23 -1.36; Ga 1.47 -2.16 -0.47; Zn -1.95 1.24 1.46; Zn 1.98 2.25 -0.15; O -2.22 -1.86 -1.10; O 1.57 2.00 1.77; O 0.26 -3.19 0.53; Ga -1.03 3.11 -0.67; O 1.43 -2.11 -2.24; Ga 0.58 1.45 -3.02; Ga -1.49 -3.15 -0.03; O -0.48 0.00 -3.46", "imaginary_wavenumber_cm⁻¹": 1015}, "end": {"hydrogen_is": "one H on metal and a hydroxyl", "hydrogen": [{"nearest_O_Å": 2.434, "its_metals": "Ga at 1.72 Å (4 O), Zn at 1.88 Å (4 O)", "other_H_Å": 3.545, "Bader_charge_e": -0.49}, {"nearest_O_Å": 0.996, "next_O_Å": 1.63, "between_those_O_Å": 2.61, "nearest_O's_metals": "Ga at 1.91 Å (4 O), Ga at 1.92 Å (4 O)", "other_H_Å": 3.545, "Bader_charge_e": 0.63}]}, "end_over_the_start_eV": {"r²SCAN": 0.52, "HSE06": 0.5, "DD-PBE0": 0.51, "HISS": 0.6, "HSE06, relaxed": 0.49}, "barrier_eV": {"r²SCAN": 1.15, "HSE06": 1.17, "DD-PBE0": 1.2, "HISS": 1.33, "HSE06, relaxed": 1.17}, "barrier's_range_across_methods": {"eV": 0.18, "percent_of_their_mean": 15}, "zero-point_change_eV": -0.06, "rates": {"100 °C": {"prefactor_THz": 21.0, "log10_of_the_rate_per_second": {"r²SCAN": -2.2, "HSE06": -2.4, "DD-PBE0": -2.9, "HISS": -4.6, "HSE06, relaxed": -2.4}, "range_in_decades": 2.5, "H's_rate_over_D's": 4.1}, "250 °C": {"prefactor_THz": 6.9, "log10_of_the_rate_per_second": {"r²SCAN": 1.8, "HSE06": 1.6, "DD-PBE0": 1.3, "HISS": 0.0, "HSE06, relaxed": 1.6}, "range_in_decades": 1.8, "H's_rate_over_D's": 2.9}, "400 °C": {"prefactor_THz": 3.8, "log10_of_the_rate_per_second": {"r²SCAN": 4.0, "HSE06": 3.8, "DD-PBE0": 3.6, "HISS": 2.6, "HSE06, relaxed": 3.8}, "range_in_decades": 1.4, "H's_rate_over_D's": 2.5}}}]}], "note_on_the_runs": "A run of rough relaxations has up to four, with the time of all and the steps of the longest.", "run_times": ["rough r²SCAN relaxations of a search, in our DFT code, 9 runs (164 atoms): 294 to 1,715 s each on 4 vCPUs (AMD EPYC, Intel Xeon).", "rough r²SCAN bands, with their saddles and descents, in our DFT code, 27 runs (164 atoms): 329 to 5,288 s each on 4 vCPUs (AMD EPYC, Intel Xeon).", "r²SCAN saddle search and single point, in our DFT code, 3 runs (164 atoms): 188 to 416 s each on 8 vCPUs (AMD EPYC, Intel Xeon).", "single points in HSE06, DD-PBE0, HISS, with the search for lower states, in our DFT code, 6 runs (164 atoms): 37 to 50 s each on one H100.", "HSE06 saddle search and single point, in our DFT code, 3 runs (164 atoms): 26 to 38 s each on one H100.", "r²SCAN relaxation and single point, in our DFT code, 3 runs (164 atoms): 223 to 563 s each on 8 vCPUs (Intel Xeon).", "HSE06 relaxation and single point, in our DFT code, 3 runs (164 atoms): 29 to 35 s each on one H100.", "the whole cell's rough r²SCAN force constants, by finite differences, in our DFT code, 4 runs (164 atoms): 166 to 193 s each on one H100."]}